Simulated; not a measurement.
{"formula": "La2SiO4(CO3)", "space_group": "P-1", "property": "effective masses", "method": {"name": "r²SCAN without spin–orbit coupling or phonons, as the bare bands' conductivity masses, averaged over each edge's carriers at 300 K", "program": "The DFT code and BoltzTraP2 26.3.1"}, "notes": ["A carrier's mass is the harmonic mean over directions.", "The distance to the next band is the least at one k-point, among the states within 0.1 eV of the edge.", "A density-of-states mass gives the effective density of states at 300 K, and can lie under the conductivity mass where a band isn't parabolic.", "Coordinates of k are in the reciprocal axes of the conventional cell.", "The remaining notes are on the crystal's structure and ground state.", "The gap in r²SCAN is typically 20 to 30% too narrow, by our tests."], "caution": "Some of these results are doubtful; see the notes after them.", "structure": {"cell": {"a": 6.751, "b": 6.759, "c": 7.028, "alpha": 94.42, "beta": 117.38, "gamma": 90.76}, "sites": [["La", "2i", 0.2177, 0.361, 0.2888], ["La", "2i", 0.2496, 0.0956, 0.7886], ["Si", "2i", 0.2471, 0.8502, 0.2711], ["C", "2i", 0.3155, 0.5969, 0.7666], ["O", "2i", 0.0141, 0.723, 0.1013], ["O", "2i", 0.1628, 0.0181, 0.3987], ["O", "2i", 0.1735, 0.7255, 0.7531], ["O", "2i", 0.2407, 0.4244, 0.6617], ["O", "2i", 0.3647, 0.9706, 0.1539], ["O", "2i", 0.4036, 0.6916, 0.4278], ["O", "2i", 0.475, 0.3613, 0.1201]], "relaxed_in": "r²SCAN", "starting_structure": "a guess, made by putting other elements into another crystal's structure, and relaxing or resizing it with learned potentials"}, "values": {"electron_mass_mₑ": 18, "electron_masses_by_direction_mₑ": {"at 7° from c": 12, "at 7° from the normal to the bc plane": 22, "along b": 30}, "electron_density_of_states_mass_mₑ": 12, "effective_density_of_conduction_states_at_300_K_per_cm3": 1.1e+21, "conduction_bottom_at": "zone-boundary point k = (0, 0.5, 0)", "distance_to_the_next_conduction_band_eV": 0.02, "hole_mass_mₑ": 2.8, "hole_masses_by_direction_mₑ": {"at 19° from [111]": 1.4, "at 8° from [1−10]": 4.6, "at 21° from c": 6.4}, "hole_density_of_states_mass_mₑ": 3.1, "effective_density_of_valence_states_at_300_K_per_cm3": 1.4e+20, "valence_top_at": "Γ", "distance_to_the_next_valence_band_eV": 0.15}, "ground_state": {"method": "r²SCAN", "program": "dft", "energy_above_hull_meV_per_atom": 0, "magnetic_order": "none"}, "notes_on_the_results": {"on_the_method": {"known_error": "We have no test on bands as narrow as its electrons', whose masses depend strongly on the functional, and whose real carriers often hop as small polarons, while in our tests the holes' masses of nine semiconductors were 13% off HSE06's."}}, "run_times": {"this_property": ["r²SCAN single point with band energies, 5 runs (22 atoms, 48 k-points): from 7 s (bands at 1 k-point) to 25 s (bands at 320 k-points) on 16 vCPUs (AMD EPYC), summing to 93 s.", "BoltzTraP2, band interpolation and Boltzmann transport (22 atoms, 17 bands, 377 irreducible k-points): 8 s on 4 vCPUs (AMD EPYC).", "Together these used 25 vCPU-minutes."]}}